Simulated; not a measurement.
{"film": "amorphous In–Ga–Zn oxide (In:Ga:Zn = 3:2:1)", "defect": "an added N₂ molecule", "series": "N₂ molecules in amorphous In–Ga–Zn oxide (In:Ga:Zn = 3:2:1), from site to site", "method": "Plane-wave PAW DFT in our DFT code, at the one k-point (¼, ¼, ¼) and at the film's own fixed lattice. r²SCAN found the structures, with the middle of a smooth cutoff at 330 eV in the searches and then at 540 eV. HSE06, DD-PBE0 and HISS are single points at those structures, at 510 eV. DD-PBE0 has 1/ε∞ = 0.267 of exact exchange, by the film's calculated ε∞, and HISS is a double range-separated hybrid. An even number of electrons was relaxed without spin, and then tested for a lower magnetic state in r²SCAN, but not in the hybrids. \"HSE06, relaxed\" is no single point, but has each structure converged again in HSE06. At each charge DFT relaxed starting structures about the site. Where a first round of those gave a form of the wanted sort, with an even number of electrons, a learned potential proposed more. The lowest form of that sort was taken, which needn't be the lowest in the cell. Where hops were searched, it then settled, step by step, into any lower minimum that it reaches with its charge kept, either over less than 0.2 eV or, if that minimum is no hop away, by a way no higher than its lowest hop. The film wasn't annealed about it. Only whole, neutral N₂ was searched. The first starts lay within about 3.5 Å of the chosen O, and were followed wherever they relaxed to. No dispersion correction was added, which would lower a molecule's energy in the film. Its turning and rattling are treated as harmonic vibrations, which is crude in a wide void. A hop moves the defect by over 1.5 Å, or changes which anions are bonded to each other. It keeps its charge all the way, and in r²SCAN has a barrier back of at least 0.15 eV. Ways on which the charge leaves for a band weren't aimed at, and don't count. A hop may only cross the void that it's in, and leaving that can take several times as much, so the lowest doesn't show how mobile it is. It starts beside its cell's widest void, so the barriers to leaving that are probably higher than those between narrower places. A hop's barrier is r²SCAN's highest saddle over the start, with no zero-point energy or correction for images. Where it has several, those within 0.1 eV of that one were tested too, and some lower ones, as where its prefactor is large. Its rate adds the waiting time over any of them that lengthens the wait by a quarter or more in some method. An untested one may still be the slowest. A rate is along that one way, and counts no time in any minimum but the start. A hop's end may fall further. A single hop may be undone, so these aren't the activation energies of diffusion. Climbing-image nudged elastic bands (NEBs) ran towards the likeliest neighbouring minima. A saddle was sought at each hump, and any that converged was relaxed down both sides, until saddles, or NEBs with no hump, joined the two ends, or a few rounds had run. The lowest hops found are given, with each sort of end in turn. Rates are from harmonic transition-state theory with quantum modes and no thermal expansion, times Skodje and Truhlar's tunnelling factor for a parabolic barrier. A prefactor is one saddle's rate divided by exp(−barrier/kT), so it includes the zero-point energy, which the barrier leaves out. Every method's rate has r²SCAN's prefactor, in which any other mode within 15 cm⁻¹ of zero counts as 15. The modes are the whole cell's, at the lower cutoff. Structures and charges are r²SCAN's. A way that was still unjoined after a few rounds of NEBs was dropped, unless those put it under every joined hop, in which case more were run. In, Ga and Zn count as bonded to O, F or N within 2.65, 2.35 and 2.5 Å, and to Cl within 0.35 more. Two anions are bonded within 2.1 Å, or 2.3 with Cl. A metal's count of O leaves out an added O₂. Its bond to O is broken or made if it passes that length by 0.15 Å on both sides.", "film's_making": "The film is modelled by 8 cubic, periodic and stoichiometric cells of 174 atoms, with no surface and no hydrogen of their own. A learned potential cooled each from a melt, at 10 K/ps from 1,900 to 700 K, at no pressure. r²SCAN relaxed the cells to zero pressure, though a cube keeps a shear stress of about 1 GPa, and aged them: it put a vacancy (neutral, and +2) or a proton at each O, or a hydride beside each metal atom, relaxed, undid that and relaxed again, and kept any form that was over 0.04 eV lower with no O–O or metal–metal bond. A wider search can still find lower ones. A sputtered or ALD film isn't made so, and its structure may differ.", "known_errors": "At 14 sites of seven such defects in two compositions, r²SCAN's search was repeated with about twice the starts and paths. Two, of F and Cl in an O's place, found lower starts and hadn't ended. Of the others' 14 lowest barriers, eight stayed within 0.05 eV, and six fell, by 3 to 23%, so a lower hop is often missed. Converged again in cells four times as large, in r²SCAN at the lower cutoff, 13 barriers moved by 0.06 eV (root mean square; 4% of their mean), and one of them by about 20%. Another, which moves 26 atoms, didn't converge there. At the same structures, 94 r²SCAN barriers, none of them O₂'s, differed in VASP by 0.05 eV (root mean square; 4% of their mean), and the oxide ion's by 9%. Against the RPA at the same structures, 131 barriers of F, Cl, N₂ and the oxide ion differed by 8% in r²SCAN, 4% in HSE06, 5% in DD-PBE0 and 14% in HISS (root mean squares, over their mean of 1.3 eV). These defects' prefactors weren't tested, and nor was the harmonic approximation.", "lab_check": "We know of no measured barrier or rate that is surely this defect's, so these values are unchecked.", "cell": {"atoms": "In36 Ga24 Zn12 O102", "side_Å": 12.98, "film's_density_g/cm³": 6.15}, "site": "cell 5, site 151, an O that was chosen beside its cell's widest void", "charges": [{"charge": "0", "start": {"it_is": "an N₂ molecule", "bonds": ["N–N at 1.100 Å"], "its_anions": [{"atom": "N", "its_metals_(and_how_many_O_each_has)": "none", "Bader_charge_e": -0.03}, {"atom": "N", "its_metals_(and_how_many_O_each_has)": "In at 2.49 Å (5 O)", "Bader_charge_e": -0.1}]}, "search": "12 relaxations at neighbouring places, 23 NEBs and 5 saddles, some of which may be the same", "hops": [{"hop": "N₂ moves to another place", "its_move_Å": 5.43, "saddles_on_the_way": 2, "film's_change": {"furthest_move": "N by 5.98 Å", "move_over_0.5_Å": "2 N, 1 Zn and 2 O", "bonds_broken": "1 In–O, 1 Ga–O and 1 Zn–O"}, "saddle": {"its_unstable_mode_moves_most": "N", "bonds": ["N–N at 1.101 Å"], "its_anions": [{"atom": "N", "its_metals_(and_how_many_O_each_has)": "none", "Bader_charge_e": -0.02}, {"atom": "N", "its_metals_(and_how_many_O_each_has)": "Zn at 2.46 Å (4 O)", "Bader_charge_e": -0.1}], "atoms_within_3.5_Å_of_the_moving_N_xyz": "N 0.00 0.00 0.00; N -0.54 0.78 -0.57; O -1.89 -0.59 1.44; Zn 0.42 -1.14 -2.13; O 2.08 -0.57 -1.37; Ga -2.47 -1.09 -0.27; In -0.29 -1.28 2.44; O 1.15 2.53 -0.38; Ga 0.55 2.45 1.46; O 1.63 1.18 2.10; O -1.63 -1.35 -2.00; O -1.31 2.34 1.65; In 2.71 1.37 -1.16", "imaginary_wavenumber_cm⁻¹": 77}, "end": {"it_is": "an N₂ molecule", "bonds": ["N–N at 1.094 Å"], "its_anions": [{"atom": "N", "its_metals_(and_how_many_O_each_has)": "Zn at 2.14 Å (3 O)", "Bader_charge_e": -0.09}, {"atom": "N", "its_metals_(and_how_many_O_each_has)": "none", "Bader_charge_e": 0.0}]}, "end_over_the_start_eV": {"r²SCAN": 0.11, "HSE06": 0.01, "DD-PBE0": -0.01, "HISS": -0.17, "HSE06, relaxed": 0.01}, "barrier_eV": {"r²SCAN": 1.69, "HSE06": 1.7, "DD-PBE0": 1.69, "HISS": 1.64, "HSE06, relaxed": 1.7}, "barrier's_range_across_methods": {"eV": 0.06, "percent_of_their_mean": 4}, "zero-point_change_eV": 0.03, "rates": {"100 °C": {"prefactor_THz": 2.8, "log10_of_the_rate_per_second": {"r²SCAN": -10.4, "HSE06": -10.5, "DD-PBE0": -10.4, "HISS": -9.7, "HSE06, relaxed": -10.5}, "range_in_decades": 0.8}, "250 °C": {"prefactor_THz": 3.6, "log10_of_the_rate_per_second": {"r²SCAN": -3.8, "HSE06": -3.8, "DD-PBE0": -3.7, "HISS": -3.2, "HSE06, relaxed": -3.8}, "range_in_decades": 0.6}, "400 °C": {"prefactor_THz": 3.9, "log10_of_the_rate_per_second": {"r²SCAN": -0.1, "HSE06": -0.1, "DD-PBE0": -0.1, "HISS": 0.3, "HSE06, relaxed": -0.1}, "range_in_decades": 0.5}}}], "barriers_of_the_other_hops_that_were_found,_in_r²SCAN_at_the_lower_cutoff_eV": [2.82]}], "note_on_the_runs": "A run of rough relaxations has up to four, with the time of all and the steps of the longest.", "run_times": ["rough r²SCAN relaxations of a search, in our DFT code, 3 runs (176 atoms): 618 to 744 s each on 4 vCPUs (AMD EPYC, AMD EPYC 9755).", "rough r²SCAN bands, with their saddles and descents, in our DFT code, 23 runs (176 atoms): 189 to 5,457 s each on 4 vCPUs (AMD EPYC, AMD EPYC 9755, Intel Xeon).", "r²SCAN saddle search and single point, in our DFT code (176 atoms): 343 s on 8 vCPUs (AMD EPYC).", "single points in HSE06, DD-PBE0, HISS, with the search for lower states, in our DFT code, 2 runs (176 atoms): 45 to 47 s each on one H100.", "HSE06 saddle search and single point, in our DFT code (176 atoms): 38 s on one H100.", "r²SCAN relaxation and single point, in our DFT code (176 atoms): 195 s on 8 vCPUs (AMD EPYC).", "HSE06 relaxation and single point, in our DFT code (176 atoms): 24 s on one H100.", "the whole cell's rough r²SCAN force constants, by finite differences, in our DFT code, 2 runs (176 atoms): 236 to 255 s each on one H100."]}